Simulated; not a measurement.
{"material": "Fm-3m Pd(111) on R-3c FeBO₃(0001)", "family": "metals on semiconductors and insulators", "design": {"substrate": "FeBO3", "film": "Pd", "fit": 1}, "method": "One abrupt interface between two stoichiometric slabs in vacuum, at 0 K, with the film strained to the substrate. Indices are on the axes of each space group's standard setting. Each crystal was relaxed beforehand in r²SCAN+rVV10 in VASP. The learned potential PET-MAD ranked its faces and endings, and with D3 chose the arrangement, and but for magnetic metals and some other magnets set the film's thinning and inner displacements and each slab's far face, which DFT holds as they are. r²SCAN+rVV10 in our DFT code (PAW, 480 eV, dipole correction) relaxed up to 6 Å on each side of the interface, and the same atoms of each slab alone, for up to three pairs of endings. The values are those of the pair with the highest work of separation less the cost of its two cuts, which is the potential's less what the bare slabs gain in DFT. Band edges are those of the unstrained bulk crystals in HSE06, plus any spin–orbit shift from r²SCAN in VASP, lined up by the atoms' potentials in each slab's middle, and followed to the interface along any field there.", "check_against_measurements": {"summary": "The barriers were compared with published measurements on 249 pairs, whatever face was measured and with a pair's two barriers related by its measured gap, and were 0.45 eV off for electrons and 0.53 for holes (root mean square), with the largest misses on wide gaps. Their differences between two substrates under one metal beat predicting none, though for electrons only narrowly without the gaps of over 5 eV, but those between two metals on one substrate didn't: they were 0.44 eV off against 0.38, though 70% of those measured at 0.2 eV or more had the right sign. The works were compared with those of 62 pairs, mostly from liquid drops on ceramics or glass and then raised by 28% (the median by which the solid metals' calculated surface energies exceed their liquids' measured surface tensions), and were 0.76 J/m² too high on average, most of all on nitrides, SiC and diamond, and their differences were worse than predicting none (1.04 against 0.54 J/m²). The dipole is unchecked. Where two metals' barriers were calculated to differ by 0.65 eV or more, the measured difference was typically a third of that, so a ranking of metals is the calculation's, and may not hold in real contacts. The 25 electron barriers that were calculated at 0.6 eV or less, with 1.5 eV or more for holes, were 0.5 eV too low on average. About a fifth of the library was added after this comparison: most of its magnets, ordered alloys and semimetals, every crystal of over 24 atoms, and those with Pr, Nd or a noble gas. Eleven electron barriers with those metals, seven of them Cr's, were then 0.77 eV off, or 0.43 without Cr on BN, which was 2.2 eV too low. Three more were stopped unfinished.", "properties": {"electron barrier": {"bar": "missed, with an error in a change of substrate of 0.63 eV, against a bar of 0.40 and 1.31 for predicting no change", "least_change_taken_as_resolved": "0.65 eV"}, "hole barrier": {"bar": "missed, with an error in a change of substrate of 0.80 eV, against a bar of 0.40 and 1.71 for predicting no change", "least_change_taken_as_resolved": "0.8 eV"}}, "failed": {"a barrier's change between two metals on one substrate": "an error of 0.44 eV, against a bar of 0.40 and 0.38 for predicting no change", "work of separation": "an error in a change of 1.04 J/m², against a bar of 0.45 and 0.54 for predicting no change"}}, "known_limit": "Against measurements of liquid metals on crystals with a gap, this method's works of separation did worse than predicting no change. They are those of ideal, clean faces, and can be many times the measured ones, above all on diamond, SiC and nitrides. Our DFT code often warns that a k-mesh, which is shifted off Γ, lacks the crystal's symmetry. For 107 bulk crystals with that warning, the HSE06 gaps were within 0.1 eV of VASP's. Its effect on the slabs is untested.", "warnings": ["HSE06 can miss a magnet's gap by over 1 eV. It makes those of iron(III)'s and chromium(III)'s oxides too wide, and those of manganese(II)'s compounds too narrow.", "Nothing tests how far the two crystals would react in time, or whether this interface could be grown. Other faces, endings or oxygen contents can give very different values."], "caution": "Some of these results are doubtful; see the notes after them.", "substrate": {"formula": "FeBO3", "space_group": "R-3c", "lattice_lengths_A": [4.614, 4.614, 14.378], "face": "(0001)", "cells_in_the_ending": 2, "outer_planes_before_relaxing": "BO₃, Fe₂ at 1.2 Å, B₂O₆ at 2.4 Å", "on_the_relaxed_bare_face": "each element's outermost atom lies at a depth of 0.0 Å for B, 0.0 Å for O and 1.1 Å for Fe", "space_group_note": "The group is that without the spins. The cell was relaxed in a magnetic order of lower symmetry.", "hse06_gap_eV": 3.73, "r2scan_rvv10_gap_without_spin_orbit_coupling_eV": 1.78, "spin_orbit_coupling_included": false, "bare_ionisation_energy_eV": 9.03, "bare_electron_affinity_eV": 5.3}, "film": {"formula": "Pd", "space_group": "Fm-3m", "lattice_lengths_A": [3.897, 3.897, 3.897], "face": "(111)", "cells_in_the_ending": 1, "outer_planes_before_relaxing": "Pd, Pd at 2.3 Å", "note": "The lattice lengths are the unstrained crystal's, and the bare levels the strained film's.", "bare_work_function_eV": 5.42}, "fit": "6 cells of Pd(111) on 2 of FeBO₃(0001), with [1-21] along [11-20], in 36.9 Å² and 116 atoms; the film is strained by −3.3% and −3.3% in the plane and +3.5% along its normal", "values": {"electron_barrier_eV": 1.02, "hole_barrier_eV": 2.72, "work_of_separation_J_per_m2": 1.03, "shortest_distance_across_A": 2.11, "interface_dipole_eV": -0.9}, "standard_errors": {}, "definitions": {"electron_barrier_eV": "The substrate's conduction edge less the Fermi level.", "hole_barrier_eV": "The Fermi level less the substrate's valence edge.", "work_of_separation_J_per_m2": "The energy to part the interface into two relaxed slabs, with the film still strained.", "shortest_distance_across_A": "The shortest distance between an atom of the substrate and one of the film.", "interface_dipole_eV": "How far joining raises the film's levels against the substrate's, from where a common vacuum level puts them."}, "search": ["the learned potential PET-MAD, with D3's dispersion, relaxed 32 placings, and has a work of separation of 1.11 J/m² for this one", "FeBO₃(0001) is made neutral by a partly filled outer plane, and ends, before relaxing and in 2 cells of its face, in BO₃, Fe₂ at 1.2 Å, B₂O₆ at 2.4 Å", "the potential has no spin, and was given Ga in place of Fe"], "other_endings": [], "bonding": "shortest distance across 2.11 Å (Pd–O, the film's atom first); contacts within 1.17 times their covalent radii and 0.7 Å of both atoms' shortest: Pd–O 8.1 per nm² at 2.11–2.12 Å, Pd–B 2.7 per nm² at 2.54 Å, Pd–Fe 2.7 per nm² at 2.66 Å", "magnetism": ["bulk FeBO₃ is antiferromagnetic, with 4.1 µB on Fe, which came lowest from 6 collinear starts in VASP's r²SCAN before it was relaxed, by 56 meV for each magnetic atom; longer and non-collinear orders weren't tried, and the real crystal's may differ", "in our DFT code's spheres, which differ from VASP's, its magnetic atoms nearest the interface have 3.6 to 3.7 µB on Fe, against 3.6 µB on Fe at the bare face; inside the slab they have 3.9 µB on Fe", "FeBO₃'s cells are counted as magnetic ones, and its slab's moments needn't cancel", "with spins started as in the bulk, the joined cell has 12.1 µB, and its parts 0.0"], "moments_of_the_structures_atoms_bohr_magnetons": [0.01, 0.23, 0.17, 0.19, 3.54, 3.61, 0.0, 0.04, 0.03, 0.03, 0.0, -0.06, 0.01, -0.04, -3.85, -3.84, -0.0, 0.02, 0.0, 0.01, 0.0, -0.0, -0.01, 0.0, 3.9, 3.89, 0.0, -0.0, -0.0, -0.0, -0.0, -0.0, 0.0, -0.0, -3.93, -3.93, -0.0, 0.0, 0.0, 0.0, -0.0, 0.0, 0.0, 0.0, 3.92, 3.93, -0.0, -0.0, -0.0, -0.0, 0.0, -0.0, -0.0, -0.0, -3.91, -3.91, 0.0, 0.0, -0.0, -0.0, 0.0, 0.0, -0.0, -0.0, 3.88, 3.83, -0.0, -0.03, 0.01, 0.01, -0.0, -0.0, -0.03, 0.0, -3.67, -3.57, -0.07, -0.09, -0.01, -0.07, 0.25, 0.43, 0.42, 0.39, 0.32, -0.14, 0.25, 0.44, 0.42, 0.41, 0.34, 0.23, 0.25, 0.43, 0.41, 0.4, 0.31, 0.13, 0.25, 0.44, 0.42, 0.39, 0.34, 0.25, 0.25, 0.43, 0.42, 0.4, 0.33, 0.26, 0.26, 0.43, 0.42, 0.38, 0.29, 0.14], "structure": {"cell_A": [[-2.307, 3.996, 0.0], [-6.921, -3.996, 0.0], [0.0, 0.0, 46.08]], "symbols": "B O O O Fe Fe B O O O B O O O Fe Fe B O O O B O O O Fe Fe B O O O B O O O Fe Fe B O O O B O O O Fe Fe B O O O B O O O Fe Fe B O O O B O O O Fe Fe B O O O B O O O Fe Fe O O B O Pd Pd Pd Pd Pd Pd Pd Pd Pd Pd Pd Pd Pd Pd Pd Pd Pd Pd Pd Pd Pd Pd Pd Pd Pd Pd Pd Pd Pd Pd Pd Pd Pd Pd Pd Pd", "substrate_atoms": 80, "positions_from_the_learned_potential_A": [[-2.38, 3.88, 6.94], [-1.47, -0.33, 6.93], [-6.41, -2.88, 6.95], [-8.52, -1.22, 7.0], [-2.19, -1.2, 8.31], [-7.07, -1.56, 8.03], [-4.64, -2.64, 9.05], [-3.1, 0.2, 9.21], [-5.55, 1.36, 8.93], [-2.97, 2.54, 9.41], [-2.32, 1.34, 9.33], [-7.57, 0.16, 9.27], [-0.96, 1.27, 9.36], [-5.32, -1.42, 9.06], [-4.68, -0.03, 10.36], [-9.15, 0.02, 10.46], [-6.91, -1.32, 11.6], [-1.63, -0.14, 11.6], [-8.28, -1.32, 11.62], [-3.96, 1.45, 11.57], [-2.32, -1.34, 11.58], [-6.22, -0.13, 11.56], [-3.71, -1.36, 11.5], [-6.21, -2.51, 11.59], [-2.31, 1.33, 12.74], [-4.61, -2.66, 12.74], [-4.61, 0.0, 13.94], [-3.0, 2.8, 13.94], [-3.24, 0.0, 13.94], [-7.61, -2.8, 13.94], [-6.92, -4.0, 13.94], [-5.3, -1.19, 13.94], [-7.85, 0.0, 13.94], [-5.3, 1.19, 13.94], [-2.31, -1.33, 15.14], [-6.92, -1.33, 15.14], [-4.61, -2.66, 16.34], [-1.62, 2.53, 16.34], [-5.99, -2.66, 16.34], [-1.62, 0.14, 16.34], [-2.31, 1.33, 16.34], [-3.92, -1.47, 16.34], [-3.69, 1.33, 16.34], [-6.23, 0.14, 16.34], [-6.92, -4.0, 17.54], [-4.61, 0.0, 17.54], [-2.31, -1.33, 18.74], [-7.61, -2.53, 18.74], [-3.24, 2.66, 18.74], [-7.61, -0.14, 18.74], [-6.92, -1.33, 18.74], [-5.3, 1.47, 18.74], [-5.54, -1.33, 18.74], [-3.0, -0.14, 18.74], [-2.31, 1.33, 19.93], [-4.61, -2.66, 19.93], [-4.6, 0.0, 21.12], [-6.25, -2.8, 21.08], [-5.98, 0.01, 21.11], [-1.63, 2.81, 21.09], [-0.02, -0.0, 21.07], [-3.9, 1.19, 21.17], [-1.4, -0.01, 21.11], [-3.92, -1.2, 21.15], [-6.91, -1.33, 22.19], [-2.32, -1.33, 22.28], [-2.34, 1.33, 23.52], [-7.57, 0.17, 23.32], [-0.97, 1.33, 23.36], [-5.3, -1.45, 23.47], [-4.59, -2.63, 23.46], [-2.99, 0.13, 23.67], [-5.53, 1.4, 23.57], [-3.06, 2.52, 23.47], [-9.15, 0.0, 24.38], [-4.69, 0.04, 24.68], [-6.35, -0.27, 25.6], [-6.5, -2.66, 25.63], [-7.1, -1.43, 25.62], [-1.56, 2.65, 25.56], [-5.54, 1.05, 39.15], [-4.78, 2.38, 36.82], [-1.7, -0.28, 34.51], [-5.54, 1.06, 32.18], [-4.77, 2.37, 29.77], [-4.03, 1.04, 27.07], [-7.85, -0.28, 39.15], [-7.08, 1.05, 36.82], [-4.01, -1.61, 34.51], [-7.86, -0.27, 32.24], [-7.09, 1.08, 29.94], [-6.28, -0.2, 27.71], [-5.54, -1.61, 39.15], [-4.78, -0.28, 36.82], [-4.01, 1.05, 34.51], [-5.54, -1.6, 32.23], [-4.75, -0.27, 29.87], [-4.0, -1.58, 27.45], [-3.24, 2.38, 39.15], [-2.47, 3.71, 36.82], [-6.31, -2.94, 34.51], [-3.25, 2.38, 32.18], [-2.5, 3.73, 29.95], [-1.82, 2.38, 27.68], [-0.93, 1.05, 39.15], [-7.08, -1.62, 36.82], [-6.31, -0.28, 34.51], [-0.94, 1.06, 32.23], [-7.11, -1.58, 29.97], [-6.34, -2.93, 27.75], [-3.24, -0.28, 39.15], [-2.47, 1.05, 36.82], [-1.7, 2.38, 34.51], [-3.23, -0.28, 32.17], [-2.49, 1.05, 29.85], [-1.76, -0.27, 27.49]], "relaxed_positions_A": [[-2.38, 3.88, 6.94], [-1.47, -0.33, 6.93], [-6.41, -2.88, 6.95], [-8.52, -1.22, 7.0], [-2.19, -1.2, 8.31], [-7.07, -1.56, 8.03], [-4.64, -2.64, 9.05], [-3.1, 0.2, 9.21], [-5.55, 1.36, 8.93], [-2.97, 2.54, 9.41], [-2.32, 1.34, 9.33], [-7.57, 0.16, 9.27], [-0.96, 1.27, 9.36], [-5.32, -1.42, 9.06], [-4.68, -0.03, 10.36], [-9.15, 0.02, 10.46], [-6.91, -1.32, 11.6], [-1.63, -0.14, 11.6], [-8.28, -1.32, 11.62], [-3.96, 1.45, 11.57], [-2.32, -1.34, 11.58], [-6.22, -0.13, 11.56], [-3.71, -1.36, 11.5], [-6.21, -2.51, 11.59], [-2.31, 1.33, 12.74], [-4.61, -2.66, 12.74], [-4.61, 0.0, 13.94], [-3.0, 2.8, 13.94], [-3.24, 0.0, 13.94], [-7.61, -2.8, 13.94], [-6.92, -4.0, 13.94], [-5.3, -1.19, 13.94], [-7.85, 0.0, 13.94], [-5.3, 1.19, 13.94], [-2.31, -1.33, 15.14], [-6.92, -1.33, 15.14], [-4.61, -2.66, 16.34], [-1.62, 2.53, 16.34], [-5.99, -2.66, 16.34], [-1.62, 0.14, 16.34], [-2.31, 1.33, 16.34], [-3.92, -1.47, 16.34], [-3.69, 1.33, 16.34], [-6.23, 0.14, 16.34], [-6.92, -4.0, 17.54], [-4.61, 0.0, 17.54], [-2.31, -1.33, 18.74], [-7.61, -2.53, 18.74], [-3.24, 2.66, 18.74], [-7.61, -0.14, 18.74], [-6.92, -1.33, 18.74], [-5.3, 1.47, 18.74], [-5.54, -1.33, 18.74], [-3.0, -0.14, 18.74], [-2.31, 1.33, 19.93], [-4.61, -2.66, 19.93], [-4.6, 0.0, 21.13], [-6.25, -2.81, 21.08], [-5.98, 0.02, 21.12], [-1.63, 2.81, 21.1], [-0.02, -0.0, 21.09], [-3.9, 1.18, 21.17], [-1.39, -0.01, 21.11], [-3.93, -1.19, 21.14], [-6.91, -1.34, 22.25], [-2.33, -1.31, 22.33], [-2.34, 1.33, 23.56], [-7.58, 0.16, 23.38], [-0.97, 1.34, 23.41], [-5.32, -1.46, 23.49], [-4.61, -2.63, 23.5], [-2.98, 0.13, 23.74], [-5.55, 1.41, 23.61], [-3.06, 2.5, 23.51], [-9.17, -0.01, 24.47], [-4.67, 0.07, 24.72], [-6.26, -0.28, 25.68], [-6.46, -2.66, 25.72], [-7.05, -1.42, 25.7], [-1.5, 2.67, 25.65], [-5.54, 1.03, 39.25], [-4.77, 2.36, 36.92], [-1.69, -0.3, 34.61], [-5.54, 1.05, 32.28], [-4.77, 2.36, 29.87], [-4.06, 1.06, 27.11], [-7.84, -0.3, 39.25], [-7.07, 1.03, 36.92], [-4.0, -1.63, 34.61], [-7.86, -0.28, 32.33], [-7.09, 1.08, 30.03], [-6.3, -0.19, 27.8], [-5.54, -1.63, 39.25], [-4.77, -0.3, 36.92], [-4.0, 1.03, 34.61], [-5.54, -1.61, 32.32], [-4.76, -0.28, 29.97], [-4.02, -1.56, 27.61], [-3.23, 2.36, 39.25], [-2.46, 3.69, 36.92], [-6.31, -2.96, 34.61], [-3.25, 2.37, 32.26], [-2.5, 3.73, 30.02], [-1.81, 2.39, 27.73], [-0.92, 1.03, 39.25], [-7.07, -1.64, 36.92], [-6.31, -0.3, 34.61], [-0.94, 1.05, 32.31], [-7.11, -1.59, 30.05], [-6.36, -2.91, 27.82], [-3.23, -0.3, 39.25], [-2.46, 1.03, 36.92], [-1.69, 2.36, 34.61], [-3.23, -0.29, 32.27], [-2.49, 1.04, 29.92], [-1.76, -0.27, 27.59]], "largest_force_eV_per_A": 0.052}, "notes_on_the_results": {"warnings": ["Alone, the slab of FeBO₃ has states deep in its gap, as a face that isn't fully reconstructed does. Its bare levels, the dipole and the work may therefore be far from a real surface's, and so may the line-up where the crystals hardly bond.", "The joined cell's moment differs from its parts' by more than an interface usually changes it, so the work includes a change of magnetic state."]}, "run_times": ["structure search with the learned potential PET-MAD and D3 (116 atoms): 341 s on 16 vCPUs (AMD EPYC).", "r²SCAN+rVV10 potentials and edges of a bulk crystal in our DFT code (10 atoms): 12 s on 16 vCPUs (AMD EPYC).", "HSE06 band edges of a bulk crystal in our DFT code (10 atoms): 19 s on 16 vCPUs (AMD EPYC).", "r²SCAN+rVV10 relaxation of a slab in our DFT code, 3 runs (36 to 116 atoms): 55 to 1,165 s each on 16 vCPUs (Intel Xeon).", "r²SCAN+rVV10 single point of a slab in our DFT code (116 atoms): 746 s on 60 vCPUs (AMD EPYC).", "r²SCAN+rVV10 single point of a slab in our DFT code, 2 runs (36 to 80 atoms): 75 to 112 s each on 16 vCPUs (AMD EPYC, Intel Xeon)."]}